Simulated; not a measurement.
{"film": "amorphous InGaZnO₄", "defect": "an oxygen vacancy", "series": "Oxygen vacancies in amorphous InGaZnO₄, from site to site", "method": "Plane-wave PAW DFT in our DFT code, at the one k-point (¼, ¼, ¼) and at the film's own fixed lattice. r²SCAN found the structures, with the middle of a smooth cutoff at 330 eV in the searches and then at 540 eV. HSE06, DD-PBE0 and HISS are single points at those structures, at 510 eV. DD-PBE0 has 1/ε∞ = 0.276 of exact exchange, by the film's calculated ε∞, and HISS is a double range-separated hybrid. An even number of electrons was relaxed without spin, and then tested for a lower magnetic state in r²SCAN, but in the hybrids only at saddles with a narrow gap. \"HSE06, relaxed\" is no single point, but has each structure converged again in HSE06. At each charge DFT relaxed starting structures about the site, and for a full shell that stayed there a learned potential proposed more. The lowest form at the site was taken, which needn't be the lowest in the cell. Where hops were searched, it then settled, step by step, into any lower minimum that it reaches with its electrons kept, either over less than 0.2 eV or, if that minimum is no hop away, by a way no higher than its lowest hop. Values are for the settled form unless they say otherwise. A vacancy lies at that O site of the perfect film which is left over when all O are matched to those by the least movement, so it can move while trapped electrons stay on some of the same metals. An ionised one often settles at another site, and its main level then includes that move. Annealing, which wasn't done, would let an ionised one find lower sites and the glass close up further about it, and so raise its levels. A hop moves an O or H by over 1.5 Å to another site, or changes what an H is bonded to. It keeps any trapped electrons at every minimum and saddle on its way, and in r²SCAN has a barrier back of at least 0.15 eV. Its barrier is r²SCAN's highest saddle over the start, with no zero-point energy or correction for images. Where it has several, those within 0.1 eV of that one were tested too, and some lower ones, as where its prefactor is large. Its rate adds the waiting time over any of them that lengthens the wait by a quarter or more in some method. An untested one may still be the slowest. A rate is along that one way, and counts no time in any minimum but the start. A hop's end may fall further. A single hop may be undone, so these aren't the activation energies of diffusion. Climbing-image nudged elastic bands (NEBs) ran towards the likeliest neighbouring minima. A saddle was sought at each hump, and any that converged was relaxed down both sides, until saddles, or NEBs with no hump, joined the two ends, or a few rounds had run. The lowest hops found are given, with each sort of end in turn. Rates are from harmonic transition-state theory with quantum modes and no thermal expansion, times Skodje and Truhlar's tunnelling factor for a parabolic barrier. A prefactor is one saddle's rate divided by exp(−barrier/kT), so it includes the zero-point energy, which the barrier leaves out. Every method's rate has r²SCAN's prefactor, in which any other mode within 15 cm⁻¹ of zero counts as 15. The modes are the whole cell's, at the lower cutoff. Structures and charges are r²SCAN's. In, Ga and Zn count as bonded to O within 2.65, 2.35 and 2.5 Å, and to H within 2.45, 2.2 and 2.25. A bond to O is broken or made if it passes that by 0.15 Å on both sides. Coordinates are in Å from the O, the vacant site, the H or the middle of two H.", "film's_making": "The film is modelled by 8 cubic, periodic and stoichiometric cells of 168 atoms, with no surface and no hydrogen of their own. A learned potential cooled each from a melt, at 10 K/ps from 1,900 to 700 K, at no pressure. r²SCAN relaxed the cells to zero pressure, though a cube keeps a shear stress of about 1 GPa, and aged them: it put a vacancy (neutral, and +2) or a proton at each O, or a hydride beside each metal atom, relaxed, undid that and relaxed again, and kept any form that was over 0.04 eV lower with no O–O or metal–metal bond. A wider search can still find lower ones. A sputtered or ALD film isn't made so, and its structure may differ.", "known_errors": "At 34 sites r²SCAN's search was repeated with twice the effort and another seed. Of their 50 lowest barriers, 37 stayed within 0.05 eV. The rest moved by a median of 24%, and three several-fold, mostly as the defect began in another form. At the full cutoff and with opposite finite differences, 12 hops' r²SCAN prefactors moved by 0.08 of a decade (root mean square; 20%), but the harmonic approximation itself wasn't tested. Converged again in cells eight times as large, in r²SCAN at the lower cutoff, 61 barriers moved by 0.10 eV (root mean square; 12% of their mean), and most where the defect rearranges the film widely. Nine more had saddles whose filled level lay over r²SCAN's conduction edge or within 0.3 eV of it, and at least four of those ionised. Even with their electrons kept at the defect, the nine fell by 25% on average (17% in HSE06 at those structures), and two by over 75%. At the same structures, 31 r²SCAN barriers differed in VASP by 0.05 eV (root mean square; 6%). Against the RPA at the same structures, 36 barriers of defects with H were on average 12% lower in r²SCAN, and 7 to 8% in HSE06 and DD-PBE0, while HISS's scattered by 12%. For 24 of bare vacancies, the root mean square difference was 5% in HSE06 and DD-PBE0, 10% in r²SCAN and 14% in HISS. ", "lab_check": "We found no measured barrier or rate that is known to be this defect's, so these values are unchecked. Models of films' anneals and transistors' drift that were built on like calculations have missed their tests against measurements.", "cell": {"atoms": "In24 Ga24 Zn24 O96", "side_Å": 12.96, "film's_density_g/cm³": 5.84}, "site": "cell 4, site 130 (Ga2Zn), an O that was chosen at random, apart from its cell's others", "charges": [{"charge": "+2", "start": {"vacant_O_site_in_the_perfect_film": {"its_metals_(and_how_many_O_each_has)": "Ga at 1.93 Å (4 O), Zn at 1.95 Å (5 O), Ga at 1.97 Å (5 O)", "Bader_charge_e": -1.31, "electron's_potential_energy_over_the_mean_at_O_eV": 0.62}}, "search": "11 relaxations at neighbouring places, 10 NEBs and 11 saddles, after pooling with another search in this cell", "hops": [{"hop": "the vacancy moves", "saddles_on_the_way": 1, "film's_change": {"furthest_move": "O by 1.81 Å", "move_over_0.5_Å": "4 O and 1 In", "bonds_broken": "2 In–O and 2 Zn–O", "bonds_made": "1 In–O and 3 Zn–O"}, "saddle": {"its_unstable_mode_moves_most": "O", "moving_O's_metals": "Ga at 1.80 Å (4 O), Ga at 1.84 Å (4 O), Zn at 2.46 Å (5 O)", "atoms_within_3.5_Å_of_the_moving_O_xyz": "O 0.00 0.00 0.00; Ga -1.66 -0.66 0.25; Ga 1.18 -0.36 1.36; Zn 1.73 -0.35 -1.71; O 2.41 -1.08 0.15; Zn -1.28 2.38 0.08; O -2.64 0.89 0.68; O -1.57 1.73 -1.66; O -2.50 -1.14 -1.35; O 2.18 1.12 1.84; O 0.47 -1.28 2.75; O -2.03 -2.25 1.18; O 2.87 1.20 -1.39", "imaginary_wavenumber_cm⁻¹": 87}, "end": {"metals_about_the_emptied_site": "In2Ga"}, "end_over_the_start_eV": {"r²SCAN": 0.73, "HSE06": 0.76, "DD-PBE0": 0.79, "HISS": 0.98, "HSE06, relaxed": 0.76}, "barrier_eV": {"r²SCAN": 0.9, "HSE06": 0.94, "DD-PBE0": 0.97, "HISS": 1.09, "HSE06, relaxed": 0.93}, "barrier's_range_across_methods": {"eV": 0.19, "percent_of_their_mean": 20}, "zero-point_change_eV": -0.01, "rates": {"100 °C": {"prefactor_THz": 10.0, "log10_of_the_rate_per_second": {"r²SCAN": 0.9, "HSE06": 0.3, "DD-PBE0": 0.0, "HISS": -1.7, "HSE06, relaxed": 0.4}, "range_in_decades": 2.6}, "250 °C": {"prefactor_THz": 10.0, "log10_of_the_rate_per_second": {"r²SCAN": 4.4, "HSE06": 3.9, "DD-PBE0": 3.7, "HISS": 2.5, "HSE06, relaxed": 4.0}, "range_in_decades": 1.9}, "400 °C": {"prefactor_THz": 10.0, "log10_of_the_rate_per_second": {"r²SCAN": 6.3, "HSE06": 6.0, "DD-PBE0": 5.8, "HISS": 4.8, "HSE06, relaxed": 6.0}, "range_in_decades": 1.5}}}, {"hop": "the vacancy moves", "saddles_on_the_way": 3, "at_the_highest": "a rearrangement on the way", "film's_change": {"furthest_move": "O by 2.54 Å", "move_over_0.5_Å": "3 O and 1 Ga", "bonds_broken": "3 In–O and 1 Ga–O", "bonds_made": "2 In–O, 2 Ga–O and 1 Zn–O"}, "saddle": {"its_unstable_mode_moves_most": "O", "moving_O's_metals": "Ga at 1.83 Å (4 O), Ga at 2.05 Å (6 O), In at 2.06 Å (5 O)", "atoms_within_3.5_Å_of_the_moving_O_xyz": "O 0.00 0.00 0.00; Ga 1.56 0.15 0.95; Ga -1.56 -1.23 -0.51; In -0.66 1.72 -0.91; O -1.93 0.28 -1.72; Ga 1.54 -1.28 -1.67; O 0.99 -1.25 2.15; O 2.64 -0.16 -0.54; O -2.16 -0.94 1.34; O -0.33 -1.85 -2.04; O 1.14 2.74 -0.45; Zn 0.99 -2.85 0.99; O -0.83 -3.09 0.11; Ga -0.79 -1.24 2.98; O 2.33 1.59 1.91; O 1.93 -2.80 -0.66", "imaginary_wavenumber_cm⁻¹": 105}, "end": {"metals_about_the_emptied_site": "In3Ga"}, "end_over_the_start_eV": {"r²SCAN": 0.72, "HSE06": 0.7, "DD-PBE0": 0.71, "HISS": 0.76, "HSE06, relaxed": 0.69}, "barrier_eV": {"r²SCAN": 1.24, "HSE06": 1.32, "DD-PBE0": 1.37, "HISS": 1.58, "HSE06, relaxed": 1.31}, "barrier's_range_across_methods": {"eV": 0.34, "percent_of_their_mean": 25}, "zero-point_change_eV": -0.05, "other_saddles_that_slow_it": [{"over_r²SCAN's_highest_eV": {"r²SCAN": -0.03, "HSE06": -0.09, "DD-PBE0": -0.1, "HISS": -0.16}, "imaginary_wavenumber_cm⁻¹": 110, "zero-point_change_eV": -0.01, "prefactor_THz": {"100 °C": 4.3, "250 °C": 4.1, "400 °C": 4.0}}, {"over_r²SCAN's_highest_eV": {"r²SCAN": -0.09, "HSE06": -0.06, "DD-PBE0": -0.04, "HISS": 0.01}, "imaginary_wavenumber_cm⁻¹": 98, "zero-point_change_eV": -0.07, "prefactor_THz": {"100 °C": 51.0, "250 °C": 36.0, "400 °C": 31.0}}], "rates": {"100 °C": {"prefactor_THz": 23.0, "log10_of_the_rate_per_second": {"r²SCAN": -3.9, "HSE06": -4.7, "DD-PBE0": -5.3, "HISS": -8.3, "HSE06, relaxed": -4.5}, "range_in_decades": 4.3}, "250 °C": {"prefactor_THz": 19.0, "log10_of_the_rate_per_second": {"r²SCAN": 0.8, "HSE06": 0.2, "DD-PBE0": -0.2, "HISS": -2.2, "HSE06, relaxed": 0.4}, "range_in_decades": 3.0}, "400 °C": {"prefactor_THz": 17.0, "log10_of_the_rate_per_second": {"r²SCAN": 3.4, "HSE06": 3.0, "DD-PBE0": 2.7, "HISS": 1.1, "HSE06, relaxed": 3.1}, "range_in_decades": 2.3}}, "notes": ["Its rates count the other saddles given too, while the barrier and the prefactor beside them are those of r²SCAN's highest alone. A height over it is from single points at both saddles, as the search left them, with spin tested only at a narrow gap. Relaxed HSE06 takes HSE06's."]}, {"hop": "the vacancy moves", "saddles_on_the_way": 1, "film's_change": {"furthest_move": "O by 2.10 Å", "move_over_0.5_Å": "2 O", "bonds_broken": "1 In–O and 1 Ga–O", "bonds_made": "1 In–O and 1 Ga–O"}, "saddle": {"its_unstable_mode_moves_most": "O", "moving_O's_metals": "Zn at 1.89 Å (4 O), In at 2.14 Å (5 O), In at 2.49 Å (6 O)", "atoms_within_3.5_Å_of_the_moving_O_xyz": "O 0.00 0.00 0.00; Zn 0.55 1.68 0.67; In -0.21 -2.08 0.47; Ga -2.35 -0.10 -0.01; In 1.51 0.65 -1.87; O 0.10 2.24 -1.37; O -0.98 -1.95 -1.55; O -2.22 -1.65 0.94; O 0.82 0.93 2.67; O -2.63 0.48 -1.72; O 3.08 0.80 -0.34; Zn -1.59 2.03 -2.13; O 0.50 -2.25 2.51; Ga 1.42 -0.79 3.09", "imaginary_wavenumber_cm⁻¹": 176}, "end": {"metals_about_the_emptied_site": "In2GaZn"}, "end_over_the_start_eV": {"r²SCAN": 1.04, "HSE06": 1.15, "DD-PBE0": 1.18, "HISS": 1.33, "HSE06, relaxed": 1.14}, "barrier_eV": {"r²SCAN": 1.48, "HSE06": 1.59, "DD-PBE0": 1.62, "HISS": 1.75, "HSE06, relaxed": 1.59}, "barrier's_range_across_methods": {"eV": 0.27, "percent_of_their_mean": 17}, "zero-point_change_eV": -0.03, "rates": {"100 °C": {"prefactor_THz": 53.0, "log10_of_the_rate_per_second": {"r²SCAN": -6.2, "HSE06": -7.8, "DD-PBE0": -8.2, "HISS": -9.9, "HSE06, relaxed": -7.7}, "range_in_decades": 3.7}, "250 °C": {"prefactor_THz": 50.0, "log10_of_the_rate_per_second": {"r²SCAN": -0.5, "HSE06": -1.6, "DD-PBE0": -1.9, "HISS": -3.2, "HSE06, relaxed": -1.6}, "range_in_decades": 2.6}, "400 °C": {"prefactor_THz": 48.0, "log10_of_the_rate_per_second": {"r²SCAN": 2.6, "HSE06": 1.8, "DD-PBE0": 1.5, "HISS": 0.6, "HSE06, relaxed": 1.8}, "range_in_decades": 2.0}}}, {"hop": "the vacancy moves", "saddles_on_the_way": 2, "film's_change": {"furthest_move": "O by 2.25 Å", "move_over_0.5_Å": "4 O, 2 Zn and 1 Ga", "bonds_broken": "2 In–O, 1 Ga–O and 3 Zn–O", "bonds_made": "1 In–O, 3 Ga–O and 3 Zn–O"}, "saddle": {"its_unstable_mode_moves_most": "O", "moving_O's_metals": "Zn at 1.92 Å (4 O), Zn at 2.14 Å (5 O), Ga at 2.27 Å (5 O)", "atoms_within_3.5_Å_of_the_moving_O_xyz": "O 0.00 0.00 0.00; Zn 0.90 1.28 1.11; Zn 1.93 -0.88 -0.29; Ga -1.17 -0.92 1.71; O 0.16 0.07 2.65; Ga -1.10 1.99 -1.46; O -2.14 -1.69 0.25; Zn 0.10 -0.45 -2.86; O 1.89 -0.46 -2.28; O -2.38 0.78 -1.87; O 2.99 0.86 0.31; Ga -1.30 -2.69 -1.07; In -3.23 0.18 0.06; O 0.49 2.63 -1.98; O -2.62 0.20 2.07; O 2.48 -1.60 1.66", "imaginary_wavenumber_cm⁻¹": 152}, "end": {"metals_about_the_emptied_site": "InGaZn"}, "end_over_the_start_eV": {"r²SCAN": 1.73, "HSE06": 1.84, "DD-PBE0": 1.9, "HISS": 2.17, "HSE06, relaxed": 1.84}, "barrier_eV": {"r²SCAN": 2.0, "HSE06": 2.15, "DD-PBE0": 2.21, "HISS": 2.48, "HSE06, relaxed": 2.15}, "barrier's_range_across_methods": {"eV": 0.48, "percent_of_their_mean": 22}, "zero-point_change_eV": -0.08, "rates": {"100 °C": {"prefactor_THz": 3700.0, "log10_of_the_rate_per_second": {"r²SCAN": -11.4, "HSE06": -13.4, "DD-PBE0": -14.3, "HISS": -18.0, "HSE06, relaxed": -13.4}, "range_in_decades": 6.5}, "250 °C": {"prefactor_THz": 2900.0, "log10_of_the_rate_per_second": {"r²SCAN": -3.8, "HSE06": -5.2, "DD-PBE0": -5.9, "HISS": -8.5, "HSE06, relaxed": -5.2}, "range_in_decades": 4.7}, "400 °C": {"prefactor_THz": 2600.0, "log10_of_the_rate_per_second": {"r²SCAN": 0.4, "HSE06": -0.7, "DD-PBE0": -1.1, "HISS": -3.2, "HSE06, relaxed": -0.6}, "range_in_decades": 3.6}}, "notes": ["Its prefactor is unusually large, as the modes are much softer at the saddle. The harmonic rate may be too high, or another of its saddles may limit it."]}]}, {"charge": "0", "start": {"vacant_O_site_in_the_perfect_film": {"its_metals_(and_how_many_O_each_has)": "Ga at 1.93 Å (4 O), Zn at 1.95 Å (5 O), Ga at 1.97 Å (5 O)", "Bader_charge_e": -1.31, "electron's_potential_energy_over_the_mean_at_O_eV": 0.62}, "trapped_electrons": {"of_the_highest_filled_level": "Ga with 3 O has 23% (and gains 0.73 e), Zn with 4 O has 19% (and gains 0.38 e)", "closest_of_those_metals": "Ga–Zn at 2.58 Å, against 3.42 in the perfect film"}}, "search": "12 relaxations at neighbouring places, 11 NEBs and 13 saddles", "ionising": "It can give electrons to the conduction band. In r²SCAN the lowest such way found has its top 0.13 eV over the start. That is only an upper bound, and has no rate, since the band lies well over its true edge at this k-point.", "hops": "None with a converged saddle and its electrons trapped all the way was found within about 3.5 eV, which doesn't show that there is none."}], "note_on_the_runs": "A run of rough relaxations has up to four, with the time of all and the steps of the longest.", "run_times": ["rough r²SCAN relaxations of a search, in our DFT code, 6 runs (167 atoms): 175 to 439 s each on 8 vCPUs (AMD EPYC, Intel Xeon).", "rough r²SCAN bands, with their saddles and descents, in our DFT code, 21 runs (167 atoms): 282 to 1,053 s each on 8 vCPUs (AMD EPYC).", "a rough r²SCAN saddle and its descents, in our DFT code (167 atoms): 698 s on 4 vCPUs (Intel Xeon).", "r²SCAN saddle search and single point, in our DFT code, 5 runs (167 atoms): 238 to 643 s each on 8 vCPUs (AMD EPYC, AMD EPYC 9755).", "single points in HSE06, DD-PBE0, HISS, with the search for lower states, in our DFT code, 3 runs (167 atoms): 38 to 50 s each on one H100.", "HSE06 saddle search and single point, in our DFT code, 2 runs (167 atoms): 27 to 32 s each on one H100.", "r²SCAN relaxation and single point, in our DFT code, 4 runs (167 atoms): 192 to 254 s each on 8 vCPUs (AMD EPYC, AMD EPYC 9755).", "HSE06 relaxation and single point, in our DFT code (167 atoms): 25 s on one H100.", "the whole cell's rough r²SCAN force constants, by finite differences, in our DFT code, 4 runs (167 atoms): 164 to 198 s each on one H200.", "the whole cell's rough r²SCAN force constants, by finite differences, in our DFT code (167 atoms): 176 s on one H100.", "single points in HSE06, DD-PBE0, HISS, with the search for lower states, in our DFT code, 5 runs (167 atoms): 38 to 62 s each on one H200.", "HSE06 saddle search and single point, in our DFT code, 2 runs (167 atoms): 27 to 31 s each on one H200.", "HSE06 relaxation and single point, in our DFT code, 3 runs (167 atoms): 19 to 33 s each on one H200.", "the whole cell's rough r²SCAN force constants, by finite differences, in our DFT code, 2 runs (167 atoms): 3,251 to 3,858 s each on 16 vCPUs (AMD EPYC).", "single points in r²SCAN, HSE06, DD-PBE0, HISS, with the search for lower states, in our DFT code, 3 runs (167 atoms): 40 to 51 s each on one H100."]}